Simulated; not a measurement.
{"reaction": "Pt(CH3)2(CO)2 + SiH3N(CH3)2 → Pt(N(CH3)2)(CH3)(CO)2 + SiH3CH3", "what": "Exchange of ligands in the gas: CH3 on Pt changes places with N(CH3)2 on the Si of SiH3N(CH3)2.", "about": "One reaction of two uncharged molecules in the gas. The first is a precursor for atomic layer or chemical vapour deposition, a fragment of one or the product of its earlier exchanges, and the other a co-reactant, etchant, by-product or radical that it may meet. Such reactions run where doses overlap, and are only analogues of those on a surface. The reaction was listed by rule, so the same pair may react faster in another way, and its molecules may never have been made. Each is taken as a monomer, though some, such as BH3 and many of Al's, dimerise. Formulas show which atoms are joined, and no multiple bonds.", "method": {"program": "PySCF 2.15.1, in Gaussian basis sets with density fitting. Elements beyond Kr have scalar-relativistic core potentials, and lighter ones no relativity.", "search": "The learned potential OrbMol-v2 searched each molecule's shapes, conformers and spins. It sought the path from random guesses with the bonds half made, and by drawing the free molecules together, and followed each saddle down on both sides. Isomers of one complex are taken to interconvert freely.", "structures": "The lowest few forms of each molecule and the lowest path's saddles were relaxed in ωB97X-D3(BJ), in def2-TZVP with def2-SVP on C and H. So were that path's intermediates, and the reactants' complex and the deepest one where the potential binds them by over 34 kJ/mol, in one whole spin. That functional also gave the harmonic vibrations (by finite differences), the dipoles, the Mayer bond orders and the Hirshfeld charges, whose free atoms are spherical, spin-restricted Hartree–Fock ones.", "energies": "Single points on those structures in def2-TZVPD, with no counterpoise correction. ωB97M-V is the main method, and each molecule has the spin that is lowest in it. Open shells are unrestricted, and so is a singlet saddle, pair's complex or molecule with a partly filled d shell, where ωB97X-D3(BJ) finds that lower. Those states were tested for stability only in that functional, from which the others start. The d⁰ molecules of Cr, Ru and Os were tested too, unless a doubt says otherwise, but are taken as open shells only where all four functionals prefer that by 8 kJ/mol or more, since exact exchange favours it. Other singlet molecules are restricted and untested. r²SCAN has no exact exchange, and usually puts barriers too low. Spin–orbit coupling is left out, but for the levels of free O, OH and halogen atoms, which are from separate first-order PBE0 runs in our DFT code.", "CCSD(T)": "On restricted Hartree–Fock orbitals with a frozen core, in def2-TZVPP, plus MP2's change on going to def2-QZVPP. It isn't extrapolated to a complete basis. Transition metals' outer s and p shells, and the d shells of Ga to Br and In to I, are correlated in these valence bases with no counterpoise correction, which overbinds their saddles and complexes (by up to 26 kJ/mol, or 39%, in a few tests in MP2).", "thermal_terms": "Ideal gases at 1 bar, of rigid rotors with unscaled harmonic vibrations, each in one conformer. The entropy of modes under about 100 cm⁻¹ is damped by Grimme's formula. All the methods share these terms.", "rates": "Transition-state theory from the free reactants over each saddle, with Eckart's tunnelling. That is in series with their meeting, as hard spheres 5 Å across, and with the products' parting, by detailed balance with such a meeting (or for a single product, with its falling apart at kT/h). They're forward rates, in the limit of high pressure, with any complex in a steady state. An error of 10 kJ/mol changes one eightfold at 300 °C. The shared entropies' error can be tenfold too, and isn't in the spread."}, "known_errors": ["Against measurements on small molecules, ωB97M-V missed three of our five marks. Its reaction enthalpies are off by 7 kJ/mol on average (8%) in 27 cases with no transition metal, which passed, and by 20 (24%) in 14 with one, which missed. Its 16 rates of abstraction are off threefold on average, which passed. Its 12 other rates are off twentyfold, and their changes between like cases by 106%, which missed. The worst are its only two of transition metals: Ti(NMe2)4 with NH3 is ten million times too slow, for no known reason, and Fe(CO)4 with H2, which changes spin, 20,000 times too fast. Its 20 activation energies are off by 7 kJ/mol (42%), which missed. In that order CCSD(T), which lacks that Ti case, is off by 6%, 16%, elevenfold, eightfold and 21%. Four more cases have no calculated rate. Nearly all the rates are of silanes and germanes, and none is of Mo, W, Ru, Rh or Ir, nor of an exchange between centres, a silylation, an addition to an oxo or a transfer of O.", "In 47 random cases with a rate, most of them small, a separate search from other random starts gave one over ten times higher in 1 (2%), by 300,000 times, and over ten times lower in 2.", "DFT refines only the potential's lowest saddle for a stage, unless that fails. "], "molecules": {"Pt(CH3)2(CO)2": {"spin": "singlet", "reacting_bonds": ["Pt–C 2.09 Å, order 0.88"], "charges_e": ["Pt +0.27"], "dipole_D": 1.46, "symmetry_number": 2}, "SiH3N(CH3)2": {"spin": "singlet", "reacting_bonds": ["Si–N 1.72 Å, order 1.11"], "charges_e": ["Si +0.34"], "dipole_D": 1.06, "symmetry_number": 1}, "Pt(N(CH3)2)(CH3)(CO)2": {"spin": "singlet", "reacting_bonds": ["Pt–N 2.01 Å, order 0.75"], "charges_e": ["Pt +0.32"], "dipole_D": 1.31, "symmetry_number": 1}, "SiH3CH3": {"spin": "singlet", "reacting_bonds": ["Si–C 1.87 Å, order 1.10"], "charges_e": ["Si +0.31"], "dipole_D": 0.83, "symmetry_number": 3}}, "reaction_enthalpy_at_298_K_kJ_mol": {"ωB97M-V": 58.9, "PW6B95-D3(BJ)": 51.0, "PBE0-D3(BJ)": 49.7, "r²SCAN-D4": 41.2, "CCSD(T)": 51.2, "range": "17.7 kJ/mol, 35% of their mean size", "signs": "agree"}, "of_which_zero_point_kJ_mol": -0.5, "reaction_entropy_at_298_K_J_mol_K": -27.8, "ωB97M-V_reaction_free_energy_at_1_bar_kJ_mol": {"100 °C": 69.2, "200 °C": 71.8, "300 °C": 74.3, "400 °C": 76.9}, "paths": [{"whole_spin": "singlet", "tries": 216, "path": "The lowest found. A lower one may exist.", "stages": [{"saddle_between": "the reactants' complex and the products' complex, by descents on the potential, whose saddle is like this one", "imaginary_mode_cm-1": "305i", "enthalpy_over_the_free_reactants_at_298_K_kJ_mol": {"ωB97M-V": 180.8, "PBE0-D3(BJ)": 175.2, "r²SCAN-D4": 172.4, "range": "8.4 kJ/mol, 5% of their mean size", "signs": "agree"}, "of_which_zero_point_kJ_mol": 8.9, "entropy_at_298_K_J_mol_K": -228.6, "parting": ["Pt–C 2.48 Å, order 0.35", "Si–N 1.85 Å, order 0.71"], "forming": ["Pt–N 2.18 Å, order 0.32", "Si–C 2.25 Å, order 0.60"], "charge_on_the_first_reactants_atoms_e": 0.12, "structure_Å": "Pt 0.00 0.00 0.00; C -1.05 0.38 -2.22; H -2.02 0.74 -2.60; H -0.56 1.32 -1.88; H -0.45 0.04 -3.08; C 1.83 -0.26 -0.95; H 2.54 0.56 -0.80; H 1.64 -0.34 -2.03; H 2.31 -1.19 -0.60; C 0.95 1.22 1.02; O 1.56 1.96 1.64; C -1.70 0.30 0.99; O -2.61 0.55 1.61; C 0.23 -2.74 -1.52; H -0.29 -3.65 -1.87; H 0.50 -2.14 -2.39; H 1.15 -3.05 -1.00; N -0.66 -1.99 -0.62; C -0.99 -2.84 0.54; H -0.09 -2.97 1.17; H -1.78 -2.37 1.14; H -1.35 -3.83 0.21; Si -2.13 -1.50 -1.63; H -2.19 -1.60 -3.12; H -3.16 -0.68 -0.93; H -2.77 -2.87 -1.37"}]}], "rates": {"°C": [100, 200, 300, 400], "log10_rate_constant_cm3_per_molecule_and_s": {"ωB97M-V": [-43.6, -38.0, -34.4, -31.7], "PBE0-D3(BJ)": [-42.8, -37.4, -33.8, -31.3], "r²SCAN-D4": [-42.4, -37.1, -33.6, -31.1], "range": [1.2, 0.9, 0.8, 0.6]}, "ωB97M-V_log10_chance_per_collision": [-34.1, -28.5, -24.9, -22.3], "ωB97M-V_limited_at_300_°C_by": "a saddle", "ωB97M-V_tunnelling_factor_at_the_highest_saddle": [1.1, 1.0, 1.0, 1.0]}, "doubts": ["Some of these results are doubtful; see the notes after them."], "notes_on_the_results": {"doubts": ["The singlet saddle didn't converge in PW6B95-D3(BJ)."]}, "run_times": ["search over shapes, conformers and spins, with the learned potential OrbMol-v2, 4 runs (8 to 18 atoms): 14 to 98 s each on 4 vCPUs (AMD EPYC, Intel Xeon).", "ωB97X-D3(BJ) relaxations and vibrations, and single points in four functionals, in PySCF, 2 runs (13 to 18 atoms): 477 to 1,863 s each on 8 vCPUs (AMD EPYC).", "ωB97X-D3(BJ) relaxations and vibrations, and single points in four functionals, in PySCF, 2 runs (8 to 13 atoms): 72 to 245 s each on 4 vCPUs (AMD EPYC).", "search for a reaction's path, with the learned potential OrbMol-v2, 3 runs (26 atoms): 1,084 to 1,523 s each on 16 vCPUs (AMD EPYC, Intel Xeon).", "ωB97X-D3(BJ) saddle search and vibrations, and single points in four functionals, in PySCF (26 atoms): 4,654 s on 16 vCPUs (AMD EPYC).", "CCSD(T) in a triple-zeta basis, and MP2 in that and a quadruple-zeta one, in PySCF (13 atoms): 2,012 s on 16 vCPUs (Intel Xeon).", "CCSD(T) in a triple-zeta basis, and MP2 in that and a quadruple-zeta one, in PySCF (13 atoms): 349 s on 8 vCPUs (AMD EPYC).", "CCSD(T) in a triple-zeta basis, and MP2 in that and a quadruple-zeta one, in PySCF (18 atoms): 6,013 s on 32 vCPUs (AMD EPYC).", "CCSD(T) in a triple-zeta basis, and MP2 in that and a quadruple-zeta one, in PySCF (8 atoms): 39 s on 4 vCPUs (AMD EPYC)."]}